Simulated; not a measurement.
{"material": "P6₃/mmc MoTe₂(0001) on Ibam SiSe₂(010)", "family": "junctions of semiconductors and insulators", "design": {"substrate": "SiSe2", "film": "MoTe2", "fit": 1}, "method": "One abrupt interface between two stoichiometric slabs in vacuum, at 0 K, with the film strained to the substrate. Indices are on the axes of each space group's standard setting. Each crystal was relaxed beforehand in r²SCAN+rVV10 in VASP. The learned potential PET-MAD ranked its faces and endings, and with D3 chose the arrangement, and but for magnetic metals and some other magnets set the film's thinning and inner displacements and each slab's far face, which DFT holds as they are. r²SCAN+rVV10 in our DFT code (PAW, 480 eV, dipole correction) relaxed up to 6 Å on each side of the interface, and the same atoms of each slab alone, for up to three pairs of endings. The values are those of the pair with the highest work of separation less the cost of its two cuts, which is the potential's less what the bare slabs gain in DFT. Band edges are those of the unstrained bulk crystals in HSE06, plus any spin–orbit shift from r²SCAN in VASP, lined up by the atoms' potentials in each slab's middle, and followed to the interface along any field there.", "check_against_measurements": {"summary": "The valence offsets were compared with published measurements on 103 pairs, whatever face was measured, and the conduction offsets on 40, many of them derived from measured gaps. They were 0.91 and 0.93 eV off (root mean square). Half of the valence offsets were within 0.38 eV, but 19 missed by over 1 eV, and the worst by 3.9 eV. Sorted afterwards, those with a face that is said to be made neutral by a partly filled plane, or with a warning of a field, did no better than predicting no change, and those with a gap of over 6 eV were about 1.2 eV off. The work and the dipole are unchecked. About a fifth of the library was added after this comparison: most of its magnets, ordered alloys and semimetals, every crystal of over 24 atoms, and those with Pr, Nd or a noble gas.", "properties": {"valence offset": {"bar": "missed, with a mean error in a change of 0.92 eV, against a bar of 0.35 and 1.76 for predicting no change", "least_change_taken_as_resolved": "0.95 eV"}, "conduction offset": {"bar": "missed, with a mean error in a change of 0.70 eV, against a bar of 0.35 and 1.42 for predicting no change", "least_change_taken_as_resolved": "0.95 eV"}}}, "known_limit": "Our DFT code often warns that a k-mesh, which is shifted off Γ, lacks the crystal's symmetry. For 107 bulk crystals with that warning, the HSE06 gaps were within 0.1 eV of VASP's. Its effect on the slabs is untested.", "warnings": ["Nothing tests how far the two crystals would react in time, or whether this interface could be grown. Other faces, endings or oxygen contents can give very different values."], "substrate": {"formula": "SiSe2", "space_group": "Ibam", "lattice_lengths_A": [6.008, 9.642, 5.851], "face": "(010)", "cells_in_the_ending": 1, "outer_planes_before_relaxing": "Se₂, Si₂ at 1.2 Å, Se₂ at 2.4 Å", "on_the_relaxed_bare_face": "each element's outermost atom lies at a depth of 0.0 Å for Se and 1.2 Å for Si", "hse06_gap_eV": 2.66, "r2scan_rvv10_gap_without_spin_orbit_coupling_eV": 2.04, "spin_orbit_coupling_included": true, "bare_ionisation_energy_eV": 6.21, "bare_electron_affinity_eV": 3.55}, "film": {"formula": "MoTe2", "space_group": "P6_3/mmc", "lattice_lengths_A": [3.546, 3.546, 14.239], "face": "(0001)", "cells_in_the_ending": 1, "outer_planes_before_relaxing": "Te, Mo at 1.8 Å", "on_the_relaxed_bare_face": "each element's outermost atom lies at a depth of 0.0 Å for Te and 1.8 Å for Mo", "note": "The lattice lengths are the unstrained crystal's, and the bare levels the strained film's.", "hse06_gap_eV": 1.21, "r2scan_rvv10_gap_without_spin_orbit_coupling_eV": 0.9, "spin_orbit_coupling_included": true, "bare_ionisation_energy_eV": 5.07, "bare_electron_affinity_eV": 3.86}, "fit": "10 cells of MoTe₂(0001) on 3 of SiSe₂(010), with [1-100] along [100], in 105.4 Å² and 192 atoms; the film is strained by −1.0% and −2.2% in the plane and +1.4% along its normal", "values": {"valence_offset_eV": 1.25, "conduction_offset_eV": -0.19, "work_of_separation_J_per_m2": 0.21, "shortest_distance_across_A": 3.87, "interface_dipole_eV": 0.12, "alignment": "straddling (type I), with the lower conduction edge in MoTe₂ and the higher valence edge in MoTe₂"}, "standard_errors": {}, "definitions": {"valence_offset_eV": "The film's valence edge less the substrate's.", "conduction_offset_eV": "The film's conduction edge less the substrate's.", "work_of_separation_J_per_m2": "The energy to part the interface into two relaxed slabs, with the film still strained.", "shortest_distance_across_A": "The shortest distance between an atom of the substrate and one of the film.", "interface_dipole_eV": "How far joining raises the film's levels against the substrate's, from where a common vacuum level puts them."}, "search": ["the learned potential PET-MAD, with D3's dispersion, relaxed 32 placings, and has a work of separation of 0.26 J/m² for this one", "SiSe₂ ends, before relaxing and in one cell of its face, in Se₂, Si₂ at 1.2 Å, Se₂ at 2.4 Å", "MoTe₂ ends, before relaxing and in one cell of its face, in Te, Mo at 1.8 Å"], "other_endings": [], "bonding": "shortest distance across 3.87 Å (Te–Se, the film's atom first); contacts within 1.17 times their covalent radii and 0.7 Å of both atoms' shortest: none", "structure": {"cell_A": [[0.0, 6.008, 0.0], [-17.552, 0.0, 0.0], [0.0, 0.0, 60.48]], "symbols": "Se Se Si Si Se Se Se Se Si Si Se Se Se Se Si Si Se Se Se Se Si Si Se Se Se Se Si Si Se Se Se Se Si Si Se Se Se Se Si Si Se Se Se Se Si Si Se Se Se Se Si Si Se Se Se Se Si Si Se Se Se Se Si Si Se Se Se Se Si Si Se Se Te Mo Te Te Mo Te Te Mo Te Te Mo Te Te Mo Te Te Mo Te Te Mo Te Te Mo Te Te Mo Te Te Mo Te Te Mo Te Te Mo Te Te Mo Te Te Mo Te Te Mo Te Te Mo Te Te Mo Te Te Mo Te Te Mo Te Te Mo Te Te Mo Te Te Mo Te Te Mo Te Te Mo Te Te Mo Te Te Mo Te Te Mo Te Te Mo Te Te Mo Te Te Mo Te Te Mo Te Te Mo Te Te Mo Te Te Mo Te Te Mo Te Te Mo Te Te Mo Te Te Mo Te Te Mo Te Te Mo Te", "substrate_atoms": 72, "positions_from_the_learned_potential_A": [[-11.7, 4.27, 7.5], [-8.78, 1.77, 7.49], [-7.31, 3.01, 8.72], [-10.24, 3.01, 8.72], [-11.7, 1.74, 9.92], [-8.78, 4.28, 9.93], [-8.78, 1.28, 12.38], [-11.7, 4.73, 12.38], [-10.24, 0.0, 13.58], [-7.31, 0.0, 13.58], [-8.78, 4.73, 14.78], [-11.7, 1.28, 14.78], [-11.7, 4.29, 17.2], [-8.78, 1.72, 17.2], [-7.31, 3.0, 18.4], [-10.24, 3.0, 18.4], [-11.7, 1.72, 19.6], [-8.78, 4.29, 19.6], [-8.81, 1.27, 22.03], [-11.71, 4.7, 22.08], [-10.22, 5.98, 23.25], [-7.3, 0.01, 23.18], [-8.72, 4.73, 24.42], [-11.67, 1.21, 24.51], [-5.85, 4.27, 7.5], [-2.93, 1.77, 7.49], [-1.46, 3.01, 8.72], [-4.39, 3.01, 8.72], [-5.85, 1.74, 9.92], [-2.93, 4.28, 9.93], [-2.93, 1.28, 12.38], [-5.85, 4.73, 12.38], [-4.39, 0.0, 13.58], [-1.46, 0.0, 13.58], [-2.93, 4.73, 14.78], [-5.85, 1.28, 14.78], [-5.85, 4.29, 17.2], [-2.93, 1.72, 17.2], [-1.46, 3.0, 18.4], [-4.39, 3.0, 18.4], [-5.85, 1.72, 19.6], [-2.93, 4.29, 19.6], [-2.89, 1.26, 21.98], [-5.86, 4.74, 21.97], [-4.38, 6.01, 23.15], [-1.46, 5.98, 23.19], [-2.94, 4.69, 24.34], [-5.82, 1.3, 24.35], [-0.0, 4.27, 7.5], [-14.63, 1.77, 7.49], [-13.17, 3.01, 8.72], [-16.09, 3.01, 8.72], [-0.0, 1.74, 9.92], [-14.63, 4.28, 9.93], [-14.63, 1.28, 12.38], [0.0, 4.73, 12.38], [-16.09, 0.0, 13.58], [-13.16, 0.0, 13.58], [-14.63, 4.73, 14.78], [0.0, 1.28, 14.78], [0.0, 4.29, 17.2], [-14.63, 1.72, 17.2], [-13.16, 3.0, 18.4], [-16.09, 3.0, 18.4], [0.0, 1.72, 19.6], [-14.63, 4.29, 19.6], [-14.6, 1.3, 22.09], [-17.51, 4.72, 22.03], [-16.09, 0.01, 23.25], [-13.16, 6.0, 23.28], [-14.64, 4.78, 24.51], [-0.04, 1.25, 24.43], [-7.86, 5.03, 52.99], [-6.1, 0.02, 51.18], [-7.86, 5.03, 49.37], [-6.09, 0.01, 45.87], [-7.85, 5.02, 44.05], [-6.09, 0.01, 42.24], [-7.85, 5.01, 38.66], [-6.1, 0.0, 36.84], [-7.85, 5.01, 35.03], [-6.09, 5.99, 31.51], [-7.85, 5.0, 29.71], [-6.1, 5.98, 27.89], [-11.37, 5.03, 52.99], [-9.61, 0.02, 51.18], [-11.37, 5.03, 49.37], [-9.6, 0.01, 45.87], [-11.36, 5.02, 44.05], [-9.61, 0.01, 42.24], [-11.36, 5.01, 38.66], [-9.61, 0.0, 36.84], [-11.36, 5.01, 35.03], [-9.6, 6.0, 31.53], [-11.36, 5.0, 29.72], [-9.61, 6.0, 27.9], [-9.61, 2.02, 52.99], [-7.86, 3.02, 51.18], [-9.61, 2.02, 49.37], [-7.85, 3.01, 45.87], [-9.61, 2.01, 44.05], [-7.85, 3.01, 42.24], [-9.61, 2.01, 38.66], [-7.85, 3.01, 36.84], [-9.61, 2.01, 35.03], [-7.84, 2.99, 31.52], [-9.61, 2.0, 29.71], [-7.85, 2.99, 27.89], [-14.88, 5.03, 52.99], [-13.12, 0.02, 51.18], [-14.88, 5.03, 49.37], [-13.12, 0.01, 45.87], [-14.87, 5.02, 44.05], [-13.12, 0.01, 42.24], [-14.87, 5.01, 38.66], [-13.12, 0.0, 36.84], [-14.87, 5.01, 35.03], [-13.12, 5.99, 31.53], [-14.87, 4.99, 29.72], [-13.12, 5.99, 27.91], [-13.12, 2.02, 52.99], [-11.37, 3.02, 51.18], [-13.12, 2.02, 49.37], [-11.36, 3.01, 45.87], [-13.12, 2.01, 44.05], [-11.36, 3.01, 42.24], [-13.12, 2.01, 38.66], [-11.36, 3.01, 36.84], [-13.12, 2.01, 35.03], [-11.36, 2.99, 31.53], [-13.11, 1.99, 29.72], [-11.36, 3.0, 27.9], [-0.83, 5.03, 52.99], [-16.63, 0.02, 51.18], [-0.84, 5.03, 49.37], [-16.63, 0.01, 45.87], [-0.83, 5.02, 44.05], [-16.63, 0.01, 42.24], [-0.83, 5.01, 38.66], [-16.63, 0.0, 36.84], [-0.83, 5.01, 35.03], [-16.63, 5.99, 31.52], [-0.83, 5.0, 29.71], [-16.62, 5.99, 27.9], [-16.63, 2.02, 52.99], [-14.88, 3.02, 51.18], [-16.63, 2.02, 49.37], [-14.87, 3.01, 45.87], [-16.63, 2.01, 44.05], [-14.87, 3.01, 42.24], [-16.63, 2.01, 38.66], [-14.87, 3.01, 36.84], [-16.63, 2.01, 35.03], [-14.87, 2.98, 31.53], [-16.63, 1.99, 29.71], [-14.87, 2.98, 27.9], [-4.34, 5.03, 52.99], [-2.59, 0.02, 51.18], [-4.35, 5.03, 49.37], [-2.58, 0.01, 45.87], [-4.34, 5.02, 44.05], [-2.58, 0.01, 42.24], [-4.34, 5.01, 38.66], [-2.59, 0.0, 36.84], [-4.34, 5.01, 35.03], [-2.59, 6.0, 31.51], [-4.34, 5.0, 29.7], [-2.58, 6.01, 27.89], [-2.59, 2.02, 52.99], [-0.84, 3.02, 51.18], [-2.59, 2.02, 49.37], [-0.83, 3.01, 45.87], [-2.58, 2.01, 44.05], [-0.83, 3.01, 42.24], [-2.59, 2.01, 38.66], [-0.83, 3.01, 36.84], [-2.59, 2.01, 35.03], [-0.83, 2.99, 31.52], [-2.59, 2.0, 29.71], [-0.83, 3.0, 27.89], [-6.1, 2.02, 52.99], [-4.35, 3.02, 51.18], [-6.1, 2.02, 49.37], [-4.34, 3.01, 45.87], [-6.09, 2.01, 44.05], [-4.34, 3.01, 42.24], [-6.1, 2.01, 38.66], [-4.34, 3.01, 36.84], [-6.1, 2.01, 35.03], [-4.34, 2.99, 31.51], [-6.09, 1.99, 29.7], [-4.34, 2.99, 27.88]], "relaxed_positions_A": [[-11.7, 4.27, 7.5], [-8.78, 1.77, 7.49], [-7.31, 3.01, 8.72], [-10.24, 3.01, 8.72], [-11.7, 1.74, 9.92], [-8.78, 4.28, 9.93], [-8.78, 1.28, 12.38], [-11.7, 4.73, 12.38], [-10.24, 0.0, 13.58], [-7.31, 0.0, 13.58], [-8.78, 4.73, 14.78], [-11.7, 1.28, 14.78], [-11.7, 4.29, 17.2], [-8.78, 1.72, 17.2], [-7.31, 3.0, 18.4], [-10.24, 3.0, 18.4], [-11.7, 1.72, 19.6], [-8.78, 4.29, 19.6], [-8.81, 1.29, 21.99], [-11.72, 4.69, 22.05], [-10.23, 5.98, 23.22], [-7.3, 0.02, 23.14], [-8.72, 4.73, 24.38], [-11.67, 1.22, 24.47], [-5.85, 4.27, 7.5], [-2.93, 1.77, 7.49], [-1.46, 3.01, 8.72], [-4.39, 3.01, 8.72], [-5.85, 1.74, 9.92], [-2.93, 4.28, 9.93], [-2.93, 1.28, 12.38], [-5.85, 4.73, 12.38], [-4.39, 0.0, 13.58], [-1.46, 0.0, 13.58], [-2.93, 4.73, 14.78], [-5.85, 1.28, 14.78], [-5.85, 4.29, 17.2], [-2.93, 1.72, 17.2], [-1.46, 3.0, 18.4], [-4.39, 3.0, 18.4], [-5.85, 1.72, 19.6], [-2.93, 4.29, 19.6], [-2.89, 1.28, 21.94], [-5.86, 4.74, 21.93], [-4.38, 6.01, 23.12], [-1.46, 5.99, 23.15], [-2.95, 4.69, 24.3], [-5.82, 1.32, 24.29], [-0.0, 4.27, 7.5], [-14.63, 1.77, 7.49], [-13.17, 3.01, 8.72], [-16.09, 3.01, 8.72], [-0.0, 1.74, 9.92], [-14.63, 4.28, 9.93], [-14.63, 1.28, 12.38], [0.0, 4.73, 12.38], [-16.09, 0.0, 13.58], [-13.16, 0.0, 13.58], [-14.63, 4.73, 14.78], [0.0, 1.28, 14.78], [0.0, 4.29, 17.2], [-14.63, 1.72, 17.2], [-13.16, 3.0, 18.4], [-16.09, 3.0, 18.4], [0.0, 1.72, 19.6], [-14.63, 4.29, 19.6], [-14.6, 1.3, 22.06], [-17.51, 4.71, 22.0], [-16.09, 0.02, 23.22], [-13.16, 6.0, 23.26], [-14.65, 4.78, 24.48], [-0.04, 1.27, 24.39], [-7.85, 5.01, 53.02], [-6.1, -0.0, 51.22], [-7.85, 5.01, 49.4], [-6.09, -0.01, 45.9], [-7.85, 5.0, 44.09], [-6.09, -0.01, 42.27], [-7.85, 5.0, 38.69], [-6.09, -0.02, 36.87], [-7.85, 5.0, 35.06], [-6.09, 5.99, 31.53], [-7.86, 5.0, 29.72], [-6.1, 5.98, 27.91], [-11.36, 5.01, 53.02], [-9.61, -0.0, 51.22], [-11.36, 5.01, 49.4], [-9.6, -0.01, 45.9], [-11.36, 5.0, 44.09], [-9.6, -0.01, 42.27], [-11.36, 5.0, 38.69], [-9.6, -0.02, 36.87], [-11.36, 5.0, 35.06], [-9.6, 6.0, 31.55], [-11.36, 5.0, 29.74], [-9.62, 6.0, 27.93], [-9.61, 2.0, 53.02], [-7.86, 3.0, 51.22], [-9.61, 2.0, 49.4], [-7.85, 2.99, 45.9], [-9.6, 2.0, 44.09], [-7.85, 2.99, 42.27], [-9.6, 1.99, 38.69], [-7.85, 2.99, 36.87], [-9.6, 1.99, 35.06], [-7.84, 2.99, 31.54], [-9.61, 2.0, 29.73], [-7.86, 2.98, 27.9], [-14.87, 5.01, 53.02], [-13.12, -0.0, 51.22], [-14.88, 5.01, 49.4], [-13.11, -0.01, 45.9], [-14.87, 5.0, 44.09], [-13.11, -0.01, 42.27], [-14.87, 5.0, 38.69], [-13.11, -0.02, 36.87], [-14.87, 5.0, 35.06], [-13.12, 5.99, 31.56], [-14.87, 4.99, 29.74], [-13.12, 5.99, 27.93], [-13.12, 2.0, 53.02], [-11.37, 3.0, 51.22], [-13.12, 2.0, 49.4], [-11.36, 2.99, 45.9], [-13.11, 2.0, 44.09], [-11.36, 2.99, 42.27], [-13.11, 1.99, 38.69], [-11.36, 2.99, 36.87], [-13.12, 1.99, 35.06], [-11.36, 2.99, 31.55], [-13.12, 1.99, 29.74], [-11.36, 3.0, 27.93], [-0.83, 5.01, 53.02], [-16.63, -0.0, 51.22], [-0.83, 5.01, 49.4], [-16.62, -0.01, 45.9], [-0.83, 5.0, 44.09], [-16.62, -0.01, 42.27], [-0.83, 5.0, 38.69], [-16.63, -0.02, 36.87], [-0.83, 5.0, 35.06], [-16.63, 5.99, 31.55], [-0.83, 5.0, 29.73], [-16.62, 5.98, 27.92], [-16.63, 2.0, 53.02], [-14.88, 3.0, 51.22], [-16.63, 2.0, 49.4], [-14.87, 2.99, 45.9], [-16.62, 2.0, 44.09], [-14.87, 2.99, 42.27], [-16.63, 1.99, 38.69], [-14.87, 2.99, 36.87], [-16.63, 1.99, 35.06], [-14.88, 2.98, 31.55], [-16.63, 1.99, 29.73], [-14.87, 2.98, 27.92], [-4.34, 5.01, 53.02], [-2.59, -0.0, 51.22], [-4.34, 5.01, 49.4], [-2.58, -0.01, 45.9], [-4.34, 5.0, 44.09], [-2.58, -0.01, 42.27], [-4.34, 5.0, 38.69], [-2.58, -0.02, 36.87], [-4.34, 5.0, 35.06], [-2.59, 6.0, 31.54], [-4.34, 5.0, 29.72], [-2.58, 6.01, 27.92], [-2.59, 2.0, 53.02], [-0.83, 3.0, 51.22], [-2.59, 2.0, 49.4], [-0.83, 2.99, 45.9], [-2.58, 2.0, 44.09], [-0.83, 2.99, 42.27], [-2.58, 1.99, 38.69], [-0.83, 2.99, 36.87], [-2.58, 1.99, 35.06], [-0.83, 2.99, 31.54], [-2.59, 2.0, 29.72], [-0.83, 3.0, 27.91], [-6.1, 2.0, 53.02], [-4.34, 3.0, 51.22], [-6.1, 2.0, 49.4], [-4.34, 2.99, 45.9], [-6.09, 2.0, 44.09], [-4.34, 2.99, 42.27], [-6.09, 1.99, 38.69], [-4.34, 2.99, 36.87], [-6.09, 1.99, 35.06], [-4.34, 2.99, 31.53], [-6.09, 1.99, 29.71], [-4.34, 2.99, 27.9]], "largest_force_eV_per_A": 0.021}, "run_times": ["structure search with the learned potential PET-MAD and D3 (192 atoms): 247 s on 16 vCPUs (AMD EPYC).", "r²SCAN+rVV10 potentials and edges of a bulk crystal in our DFT code, 2 runs (6 atoms): 4 to 6 s each on 16 vCPUs (AMD EPYC).", "HSE06 band edges of a bulk crystal in our DFT code, 2 runs (6 atoms): 11 to 31 s each on 16 vCPUs (AMD EPYC, Intel Xeon).", "r²SCAN+rVV10 relaxation of a slab in our DFT code, 3 runs (72 to 192 atoms): 168 to 932 s each on 16 vCPUs (AMD EPYC, Intel Xeon).", "r²SCAN+rVV10 single point of a slab in our DFT code, 3 runs (72 to 192 atoms): 54 to 464 s each on 16 vCPUs (AMD EPYC)."]}